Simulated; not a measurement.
{"property": "how strain changes a point defect's energies", "host": "zinc-blende GaAs", "formula": "GaAs", "defect": "S on a site of As paired with a vacancy of Ga", "symbol": "S_As–v_Ga", "method": "Plane-wave PAW DFT, in a supercell of 256 sites with one k-point away from Γ, Gaussian smearing of 0.01 eV and no symmetry, at 0 K and without vibrations, dispersion or spin–orbit coupling. Each charge starts from its own lowest site, structure and spin, which a search of many sites, rebonded shapes and random moves had found in r²SCAN and HSE06, without strain and with an older build. Other low shapes or spins were tried again here, and any that came lower was taken. HSE06 relaxed the atoms to 0.005 eV/Å without strain, and to 0.01 at each strain of the series. DD-r²SCAN and r²SCAN each moved the atoms again, without strain. Each method has its own lattice and elastic constants, and its cutoff's middle is 390 eV in HSE06, 450 eV in DD-r²SCAN and 450 eV in r²SCAN. DD-r²SCAN is a dielectric-dependent global hybrid on r²SCAN, whose 8.6% of exact exchange is the inverse of r²SCAN's optical permittivity. G₀W₀ gives only the slope of the host's gap, on r²SCAN's orbitals and lattice and among 6×6×6 k-points, and warned that its gap or screening isn't converged. Each relaxed cell was searched for lower electronic states, with an open shell's net spin held. A strained one starts from the unstrained structure and magnetic order, so another form may come lower under strain. Dipoles come from the stress less the perfect supercell's, averaged over the defect's own symmetry. Charged formation energies have Kumagai and Oba's correction, with r²SCAN's static permittivity and its slope in the strain. Their dipoles take the band edge's own slope, in place of the program's estimated offset.", "known_error": "Against measurements, and as a share of their mean size, HSE06 missed the volumes of 12 dopants in Si, Ge, GaAs and diamond by 20% on average, the pressure shifts of 16 levels in Si, Ge, GaAs and InP by 19%, and the traceless dipoles of 6 defects in Si and diamond by 26%, with every clear sign right. Most of those levels' shifts are largely the band's own. No other host was checked, and so no oxide or nitride.", "definitions": "Strain and stress are positive in tension. The conventional cell's a lies along x and its b in the plane of x and y, and tensors are listed as xx, yy, zz, yz, xz and xy. The elastic dipole is minus the formation energy's slope in the strain, with the atoms' chemical potentials fixed. The relaxation volume is that energy's slope in the pressure, where 1 Å³ is 6.24 meV/GPa. It's the crystal's change of volume at a fixed number of sites. An atom's listed neighbours are only its nearest, and may leave out bonds that are over about a tenth longer. So these volumes and the series leave out the new site that a vacancy's atom may take elsewhere, which its formation volume and enthalpy would include. A charged defect's values depend on where its electrons go, and have the Fermi level tied to the valence band's top unless they name the conduction band. Where a strain splits either edge, dipoles and slopes take its mean, while the series takes the highest valence state and the lowest conduction one. Under biaxial strain the crystal is a film on the named plane with a free face, and under uniaxial stress a bar along the named direction with free sides, both by linear elasticity. Slopes are for the printed orientation under each equivalent plane or direction. The series takes at each sign the one that lowers the energy most, as if the defect could turn. Each charge is oriented and turned by itself, so the difference of two charges' printed slopes needn't be a level's.", "notes": ["At the charge 0: Another spin lay close in the search, so the spin is uncertain.", "At a biaxial strain of -2% in HSE06, the charge -1 may have changed its form, as an atom moved 0.29 Å and its spin moved."], "host_crystal": {"space_group": "F-43m", "a_b_c_Å": {"HSE06": [5.684, 5.684, 5.684], "DD-r²SCAN": [5.658, 5.658, 5.658], "r²SCAN": [5.668, 5.668, 5.668]}, "volume_per_atom_Å3": {"HSE06": 22.95, "DD-r²SCAN": 22.64, "r²SCAN": 22.76}, "bulk_modulus_GPa": {"HSE06": 72, "DD-r²SCAN": 75, "r²SCAN": 72}, "elastic_constants_in_HSE06_GPa": {"C11": 117, "C12": 50, "C44": 60}, "band_gap_eV": {"HSE06": 1.28, "DD-r²SCAN": 1.4, "r²SCAN": 0.96}, "gap_under_pressure_meV_per_GPa": {"HSE06": 117.0, "DD-r²SCAN": 113.9, "r²SCAN": 110.7, "G₀W₀": 123.9}, "dipole_to_add_per_unit_charge_for_the_conduction_band_in_HSE06_eV": [8.4, 8.4, 8.4, 0.0, 0.0, 0.0]}, "states": [{"charge": 0, "net_spin_μB": 2, "structure_in_HSE06": {"point_group_within_0.04_Å": "3m", "in_words": "One S has 3 Ga at 2.37 to 2.38 Å, and lies on a site of As, which in the perfect crystal has 4 neighbours at a mean 2.46 Å. A site of Ga, which in the perfect crystal has 4 neighbours at a mean 2.46 Å, is empty, with 3 As at 2.29 Å and 1 S at 2.57 Å from its middle. The largest moments, in μB, are 0.37 on As, 0.37 on As and 0.37 on As.", "nearest_atoms_Å": ["S -0.74 0.74 0.74", "As -0.53 -2.09 -2.09", "As 2.09 0.53 -2.09", "As 2.09 -2.09 0.53", "Ga 0.66 2.10 2.10", "Ga -2.10 2.10 -0.67", "Ga -2.10 -0.67 2.10"]}, "Bader_charges_and_volumes_in_HSE06": "S -0.96 e and 30.2 Å³; the perfect host's As -0.82 e and 29.4 Å³; the perfect host's Ga +0.82 e and 16.5 Å³", "elastic_dipole_eV": {"HSE06": [-6.3, -6.3, -6.3, 3.2, -3.2, -3.2], "DD-r²SCAN": [-6.6, -6.6, -6.6, 3.2, -3.2, -3.2], "r²SCAN": [-6.8, -6.8, -6.8, 3.1, -3.1, -3.1]}, "relaxation_volume_Å3": {"HSE06": -14.1, "DD-r²SCAN": -14.0, "r²SCAN": -15.1}, "slopes_of_the_formation_energy": {"meV_per_%_of_biaxial_strain": {"(0 0 1), (0 1 0), (1 0 0)": {"HSE06": 73, "DD-r²SCAN": 75, "r²SCAN": 78}}, "meV_per_%_of_strain_under_uniaxial_stress": {"[1 1 0], [0 1 -1], [1 0 1]": {"HSE06": 68, "DD-r²SCAN": 69, "r²SCAN": 70}, "[1 -1 0], [1 0 -1], [0 1 1]": {"HSE06": 3, "DD-r²SCAN": 5, "r²SCAN": 7}}}}, {"charge": -1, "net_spin_μB": 1, "structure_in_HSE06": {"point_group_within_0.04_Å": "m", "in_words": "One S has 3 Ga at 2.37 to 2.38 Å, and lies on a site of As, which in the perfect crystal has 4 neighbours at a mean 2.46 Å. A site of Ga, which in the perfect crystal has 4 neighbours at a mean 2.46 Å, is empty, with 2 As at 2.16 Å, 1 As at 2.44 Å and 1 S at 2.58 Å from its middle. The host's other largest moves are As by 0.31 Å and As by 0.30 Å. The largest moments, in μB, are 0.50 on As.", "nearest_atoms_Å": ["S 0.74 -0.74 0.74", "As 0.48 2.03 -1.97", "As -2.03 -0.48 -1.97", "Ga -0.67 -2.10 2.07", "Ga 2.10 0.67 2.07", "Ga 2.09 -2.09 -0.68", "As -2.17 2.17 0.63"]}, "Bader_charges_and_volumes_in_HSE06": "S -0.95 e and 29.9 Å³", "elastic_dipole_eV": {"HSE06": [-6.3, -6.3, -8.0, -2.9, 2.9, 0.1], "DD-r²SCAN": [-6.5, -6.5, -8.4, -2.9, 2.9, 0.3], "r²SCAN": [-6.8, -6.8, -8.9, -3.0, 3.0, 0.2]}, "relaxation_volume_Å3": {"HSE06": -15.3, "DD-r²SCAN": -15.2, "r²SCAN": -16.5}, "relaxation_volume_with_the_Fermi_level_at_the_conduction_band_Å3": {"HSE06": -34.1, "DD-r²SCAN": -33.4, "r²SCAN": -34.3}, "slopes_of_the_formation_energy": {"meV_per_%_of_biaxial_strain": {"(0 0 1)": {"HSE06": 58, "DD-r²SCAN": 58, "r²SCAN": 60}, "(0 1 0), (1 0 0)": {"HSE06": 90, "DD-r²SCAN": 93, "r²SCAN": 98}}, "meV_per_%_of_strain_under_uniaxial_stress": {"[1 1 0]": {"HSE06": 28, "DD-r²SCAN": 26, "r²SCAN": 27}, "[1 -1 0]": {"HSE06": 29, "DD-r²SCAN": 31, "r²SCAN": 32}, "[1 0 -1], [0 1 1]": {"HSE06": 73, "DD-r²SCAN": 75, "r²SCAN": 79}, "[0 1 -1], [1 0 1]": {"HSE06": 15, "DD-r²SCAN": 16, "r²SCAN": 18}}}}, {"charge": -2, "net_spin_μB": 0, "structure_in_HSE06": {"point_group_within_0.04_Å": "3m", "in_words": "One S has 3 Ga at 2.37 Å, and lies on a site of As, which in the perfect crystal has 4 neighbours at a mean 2.46 Å. A site of Ga, which in the perfect crystal has 4 neighbours at a mean 2.46 Å, is empty, with 3 As at 2.17 Å and 1 S at 2.58 Å from its middle.", "nearest_atoms_Å": ["S 0.74 -0.74 0.74", "As -2.00 2.00 0.50", "As -2.00 -0.50 -2.00", "As 0.50 2.00 -2.00", "Ga 2.08 -2.08 -0.69", "Ga -0.69 -2.08 2.08", "Ga 2.08 0.69 2.08"]}, "Bader_charges_and_volumes_in_HSE06": "S -0.95 e and 29.4 Å³", "elastic_dipole_eV": {"HSE06": [-7.6, -7.6, -7.6, -0.8, 0.8, -0.8], "DD-r²SCAN": [-7.6, -7.6, -7.6, -0.7, 0.7, -0.7], "r²SCAN": [-7.6, -7.6, -7.6, -0.7, 0.7, -0.7]}, "relaxation_volume_Å3": {"HSE06": -16.9, "DD-r²SCAN": -16.2, "r²SCAN": -16.9}, "relaxation_volume_with_the_Fermi_level_at_the_conduction_band_Å3": {"HSE06": -54.4, "DD-r²SCAN": -52.7, "r²SCAN": -52.3}, "slopes_of_the_formation_energy": {"meV_per_%_of_biaxial_strain": {"(0 0 1), (0 1 0), (1 0 0)": {"HSE06": 87, "DD-r²SCAN": 87, "r²SCAN": 87}}, "meV_per_%_of_strain_under_uniaxial_stress": {"[1 1 0], [1 0 -1], [0 1 1]": {"HSE06": 51, "DD-r²SCAN": 50, "r²SCAN": 50}, "[1 -1 0], [0 1 -1], [1 0 1]": {"HSE06": 34, "DD-r²SCAN": 36, "r²SCAN": 36}}}}], "levels": [{"transition": "(0/-1)", "above_the_valence_band_eV": {"HSE06": 0.27, "DD-r²SCAN": 0.28, "r²SCAN": 0.14}, "growth_of_its_distance_from_the_valence_band_meV_per_GPa": {"HSE06": -7, "DD-r²SCAN": -7, "r²SCAN": -9}, "growth_of_its_distance_from_the_conduction_band_meV_per_GPa": {"HSE06": 124, "DD-r²SCAN": 121, "r²SCAN": 120}}, {"transition": "(-1/-2)", "above_the_valence_band_eV": {"HSE06": 0.5, "DD-r²SCAN": 0.51, "r²SCAN": 0.34}, "growth_of_its_distance_from_the_valence_band_meV_per_GPa": {"HSE06": -10, "DD-r²SCAN": -6, "r²SCAN": -2}, "growth_of_its_distance_from_the_conduction_band_meV_per_GPa": {"HSE06": 127, "DD-r²SCAN": 120, "r²SCAN": 113}}], "agreement_of_the_methods": "Each of the defect's volumes and slopes has 3 methods. Of the 20 that aren't close to zero, they agree on every sign, and their range is a median 7% of the largest size. They agree on the order of the charges' volumes.", "series_in_HSE06": {"hydrostatic_pressure": {"volume_change_%": [-1.5, 0.0, 1.5], "pressure_GPa": [1.12, 0.0, -1.04], "band_gap_eV": [1.413, 1.285, 1.158], "charge_0": {"change_in_formation_energy_meV": [-106, 0, 85], "mean_distance_from_S_to_its_3_nearest_Ga_Å": [2.364, 2.374, 2.384], "mean_distance_from_an_empty_site_of_Ga_to_its_neighbours_Å": [2.313, 2.363, 2.412]}, "charge_-1": {"change_in_formation_energy_meV": [-114, 0, 92], "mean_distance_from_S_to_its_3_nearest_Ga_Å": [2.363, 2.372, 2.382], "mean_distance_from_an_empty_site_of_Ga_to_its_neighbours_Å": [2.288, 2.334, 2.381]}, "charge_-2": {"change_in_formation_energy_meV": [-124, 0, 104], "mean_distance_from_S_to_its_3_nearest_Ga_Å": [2.361, 2.37, 2.38], "mean_distance_from_an_empty_site_of_Ga_to_its_neighbours_Å": [2.238, 2.274, 2.309]}, "(0/-1)_above_the_valence_band_eV": [0.261, 0.269, 0.277], "(-1/-2)_above_the_valence_band_eV": [0.489, 0.499, 0.511]}, "biaxial_strain_on_(0 0 1)_unless_another_is_named": {"strain_%": [-2.0, -1.0, 0.0, 1.0, 2.0], "stress_GPa": [-2.67, -1.29, 0.0, 1.2, 2.32], "volume_change_per_unit_strain": 1.15, "band_gap_eV": [1.392, 1.342, 1.285, 1.114, 0.947], "rise_of_the_valence_top_beyond_its_mean_slope_meV": [82, 39, 0, 72, 141], "what_spin–orbit_coupling_would_add_to_that_rise_meV": [1, 1, 0, -29, -48], "charge_0": {"change_in_formation_energy_meV": [-227, -94, 0, 51, 67], "mean_distance_from_S_to_its_3_nearest_Ga_Å": [2.361, 2.368, 2.374, 2.382, 2.391], "mean_distance_from_an_empty_site_of_Ga_to_its_neighbours_Å": [2.299, 2.331, 2.363, 2.416, 2.469]}, "charge_-1": {"plane": ["(0 1 0)", "(0 1 0)", null, "(0 0 1)", "(0 0 1)"], "change_in_formation_energy_meV": [-368, -151, 0, -24, -64], "mean_distance_from_S_to_its_3_nearest_Ga_Å": [2.357, 2.365, 2.372, 2.379, 2.386], "mean_distance_from_an_empty_site_of_Ga_to_its_neighbours_Å": [2.241, 2.286, 2.334, 2.364, 2.397]}, "charge_-2": {"change_in_formation_energy_meV": [-386, -177, 0, -66, -147], "mean_distance_from_S_to_its_3_nearest_Ga_Å": [2.356, 2.363, 2.37, 2.377, 2.385], "mean_distance_from_an_empty_site_of_Ga_to_its_neighbours_Å": [2.221, 2.247, 2.274, 2.301, 2.33]}, "(0/-1)_above_the_valence_band_eV": [0.129, 0.212, 0.269, 0.195, 0.138], "(-1/-2)_above_the_valence_band_eV": [0.481, 0.473, 0.499, 0.457, 0.416]}, "uniaxial_stress_along_[1 1 0]_unless_another_is_named": {"strain_%": [-1.0, 0.0, 1.0], "stress_GPa": [-1.25, 0.0, 1.19], "volume_change_per_unit_strain": 0.56, "band_gap_eV": [1.27, 1.285, 1.2], "rise_of_the_valence_top_beyond_its_mean_slope_meV": [59, 0, 34], "what_spin–orbit_coupling_would_add_to_that_rise_meV": [-24, 0, -7], "charge_0": {"direction": ["[1 1 0]", null, "[1 -1 0]"], "change_in_formation_energy_meV": [-79, 0, -2], "mean_distance_from_S_to_its_3_nearest_Ga_Å": [2.369, 2.374, 2.375], "mean_distance_from_an_empty_site_of_Ga_to_its_neighbours_Å": [2.346, 2.363, 2.379]}, "charge_-1": {"direction": ["[1 0 -1]", null, "[0 1 -1]"], "change_in_formation_energy_meV": [-148, 0, -24], "mean_distance_from_S_to_its_3_nearest_Ga_Å": [2.367, 2.372, 2.374], "mean_distance_from_an_empty_site_of_Ga_to_its_neighbours_Å": [2.304, 2.334, 2.349]}, "charge_-2": {"direction": ["[1 1 0]", null, "[1 -1 0]"], "change_in_formation_energy_meV": [-175, 0, -39], "mean_distance_from_S_to_its_3_nearest_Ga_Å": [2.365, 2.37, 2.372], "mean_distance_from_an_empty_site_of_Ga_to_its_neighbours_Å": [2.261, 2.274, 2.287]}, "(0/-1)_above_the_valence_band_eV": [0.201, 0.269, 0.248], "(-1/-2)_above_the_valence_band_eV": [0.472, 0.499, 0.484]}}, "run_times": ["r²SCAN relaxation and search for lower states of the perfect supercell, in the DFT code (256 atoms): 281 s on 32 vCPUs (AMD EPYC).", "r²SCAN relaxation, in the DFT code, 2 runs (255 atoms): 338 to 858 s each on 32 vCPUs (AMD EPYC 9755, Intel Xeon 6975P-C).", "HSE06 relaxation and search for lower states of the perfect supercell, in the DFT code (256 atoms): 90 s on one H200.", "HSE06 relaxation, in the DFT code, 2 runs (255 atoms): 42 to 52 s each on one H100.", "HSE06 relaxation and search for lower states, in the DFT code, 3 runs (255 atoms): 98 to 163 s each on one H100.", "HSE06 relaxations and searches for lower states under strain of the perfect supercell, in the DFT code, 7 runs (256 atoms): 166 to 315 s each on one H200.", "HSE06 relaxations and searches for lower states under strain, in the DFT code, 3 runs (255 atoms): 773 to 791 s each on one H100.", "DD-r²SCAN relaxation and search for lower states of the perfect supercell, in the DFT code (256 atoms): 122 s on one H200.", "DD-r²SCAN relaxation and search for lower states, in the DFT code, 3 runs (255 atoms): 133 to 163 s each on one H100.", "r²SCAN relaxation and search for lower states, in the DFT code, 3 runs (255 atoms): 458 to 1,348 s each on 32 vCPUs (AMD EPYC 9755, Intel Xeon 6975P-C)."]}